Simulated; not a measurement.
{"formula": "Fr2AgAlCl6", "space_group": "Fm-3m", "property": "orbital make-up of the electronic states", "method": {"name": "r²SCAN+rVV10, with Löwdin's projections of the states", "program": "our DFT code", "known_error": "In our tests on 61 crystals, our DFT code and VASP agreed within 0.05 eV on a centre and 1 point on a share nine times in ten, but another choice of orbitals often changes a share by 10 to 60% of itself, and typically moves a centre by 0.1 eV, or by 0.3 for an early metal's d and 0.7 for a metal's p."}, "notes": ["Our DFT code projects the states on free atoms' orbitals, made orthogonal by Löwdin's method, and our own script averages over energy, so counts and shares are approximate.", "A shell's centre is the mean energy of the middle 80% of its filled states, over all its element's atoms, and its marks are the means around their 10% and 90% points. Its count includes its share of the bonds, so a formally empty shell has one too.", "Energies are from the valence-band top, and states are counted down to −12 eV, or −17 for Al 3p and Cl 3p. A shell may have gaps between its marks, so its centre is a mean and needn't be a level. Weight in a distant band can pull a mark far out, and the centre too.", "The shares of the highest filled and the lowest empty state are means over any states that are degenerate with them. Those within 0.3 eV can differ, since a flatter band nearby can outweigh that state.", "The values leave out spin–orbit coupling.", "The remaining notes are on the crystal's structure and ground state.", "Nearly all the compounds of Fr from which the hull is built are copies of like elements' compounds, so a missing competing phase is likelier than usual.", "r²SCAN+rVV10 puts Cu's and Ag's filled d levels too high, so such a compound's gap is typically 1 to 2 eV too narrow, and can close."], "caution": "Some of these results are doubtful; see the notes after them.", "structure": {"cell": {"a": 10.221}, "sites": [["Fr", "8c", 0.25, 0.25, 0.25], ["Ag", "4a", 0, 0, 0], ["Al", "4b", 0.5, 0.5, 0.5], ["Cl", "24e", 0.27, 0, 0]], "relaxed_in": "r²SCAN+rVV10", "starting_structure": "a guess, made by putting other elements into another crystal's structure, with its cell estimated from like compounds, by learned potentials and a fit to DFT's volumes"}, "values": {"filled_shells": {"Ag 4d": {"electrons_per_atom": 9.9, "centre_eV": -1.46, "lower_mark_eV": -2.9, "upper_mark_eV": -0.3}, "Al 3p": {"electrons_per_atom": 1.5, "centre_eV": null, "lower_mark_eV": null, "upper_mark_eV": -2.6}, "Cl 3p": {"electrons_per_atom": 5.6, "centre_eV": -1.78, "lower_mark_eV": -4.2, "upper_mark_eV": -0.5}}, "shares_within_0.3_eV_of_the_valence_band_top_percent": {"Cl 3p": 51, "Ag 4d": 45, "Al 3p": 1, "the rest": 3}, "shares_within_0.3_eV_of_the_conduction_band_bottom_percent": {"Cl 3p": 5, "Al 3p": 1, "the rest": 95}, "shares_of_the_highest_filled_state_percent": {"Ag 4d": 50, "Cl 3p": 48, "the rest": 2}, "shares_of_the_lowest_empty_state_percent": {"Cl 3p": 2, "the rest": 98}}, "ground_state": {"method": "r²SCAN+rVV10", "program": "our DFT code", "energy_above_hull_meV_per_atom": 12, "magnetic_order": "none"}, "notes_on_the_results": {"notes": ["Part of Al 3p lies far down, among the s bands, which pull its lower mark down to −14.2 eV, and can pull its centre too, which comes out at −8.45 eV, so neither is given as a value.", "The rest of the states lies in shells that aren't named, such as most elements' outer s, or in no orbital, as between the atoms. At the conduction-band bottom it is so large that the named shells are a poor description. Most metals' empty p shells aren't projected on, so their neighbours' counts and shares take in part of that weight."]}, "run_times": {"this_property": ["Our DFT code, r²SCAN+rVV10 single point with density of states (10 atoms, 5×5×5 k-mesh, 10×10×10 k-mesh for the density of states): 17 s on 16 vCPUs (Intel Xeon)."]}}